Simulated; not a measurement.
{"property": "how strain changes a point defect's energies", "host": "zinc-blende BAs", "formula": "BAs", "defect": "Si on a site of As paired with Si on a site of B", "symbol": "Si_As–Si_B", "method": "Plane-wave PAW DFT, in a supercell of 256 sites with one k-point away from Γ, Gaussian smearing of 0.01 eV and no symmetry, at 0 K and without vibrations, dispersion or spin–orbit coupling. Each charge starts from its own lowest site, structure and spin, which a search of many sites, rebonded shapes and random moves had found in r²SCAN and HSE06, without strain and with an older build. HSE06 relaxed the atoms to 0.005 eV/Å without strain, and to 0.01 at each strain of the series. DD-r²SCAN and r²SCAN each moved the atoms again, without strain. Each method has its own lattice and elastic constants, and its cutoff's middle is 390 eV in HSE06, 450 eV in DD-r²SCAN and 450 eV in r²SCAN. DD-r²SCAN is a dielectric-dependent global hybrid on r²SCAN, whose 10.7% of exact exchange is the inverse of r²SCAN's optical permittivity. G₀W₀ gives only the slope of the host's gap, on r²SCAN's orbitals and lattice and among 6×6×6 k-points. Each relaxed cell was searched for lower electronic states. A strained one starts from the unstrained structure and magnetic order, so another form may come lower under strain. Dipoles come from the stress less the perfect supercell's, averaged over the defect's own symmetry.", "known_error": "Against measurements, and as a share of their mean size, HSE06 missed the volumes of 12 dopants in Si, Ge, GaAs and diamond by 20% on average, the pressure shifts of 16 levels in Si, Ge, GaAs and InP by 19%, and the traceless dipoles of 6 defects in Si and diamond by 26%, with every clear sign right. Most of those levels' shifts are largely the band's own. No other host was checked, and so no oxide or nitride.", "definitions": "Strain and stress are positive in tension. The conventional cell's a lies along x and its b in the plane of x and y, and tensors are listed as xx, yy, zz, yz, xz and xy. The elastic dipole is minus the formation energy's slope in the strain, with the atoms' chemical potentials fixed. The relaxation volume is that energy's slope in the pressure, where 1 Å³ is 6.24 meV/GPa. It's the crystal's change of volume at a fixed number of sites. An atom's listed neighbours are only its nearest, and may leave out bonds that are over about a tenth longer. Under biaxial strain the crystal is a film on the named plane with a free face, and under uniaxial stress a bar along the named direction with free sides, both by linear elasticity. Slopes are for the printed orientation under each equivalent plane or direction. The series takes at each sign the one that lowers the energy most, as if the defect could turn.", "notes": [], "host_crystal": {"space_group": "F-43m", "a_b_c_Å": {"HSE06": [4.771, 4.771, 4.771], "DD-r²SCAN": [4.773, 4.773, 4.773], "r²SCAN": [4.785, 4.785, 4.785]}, "volume_per_atom_Å3": {"HSE06": 13.58, "DD-r²SCAN": 13.6, "r²SCAN": 13.69}, "bulk_modulus_GPa": {"HSE06": 146, "DD-r²SCAN": 145, "r²SCAN": 140}, "elastic_constants_in_HSE06_GPa": {"C11": 296, "C12": 71, "C44": 160}, "band_gap_eV": {"HSE06": 1.82, "DD-r²SCAN": 1.87, "r²SCAN": 1.38}, "gap_under_pressure_meV_per_GPa": {"HSE06": -6.7, "DD-r²SCAN": -6.5, "r²SCAN": -7.0, "G₀W₀": -5.5}}, "states": [{"charge": 0, "net_spin_μB": 0, "structure_in_HSE06": {"point_group_within_0.04_Å": "3m", "in_words": "One Si has 3 B at 2.01 Å and 1 Si at 2.24 Å, and lies 0.26 Å from a site of As, which in the perfect crystal has 4 neighbours at a mean 2.07 Å. One Si has 1 Si at 2.24 Å and 3 As at 2.28 Å, and lies on a site of B, which in the perfect crystal has 4 neighbours at a mean 2.07 Å.", "nearest_atoms_Å": ["Si 0.65 -0.65 0.65", "Si -0.65 0.65 -0.65", "B 0.68 1.71 -1.71", "B -1.71 1.71 0.68", "B -1.71 -0.68 -1.71", "As -0.60 -2.00 2.00", "As 2.00 0.60 2.00", "As 2.00 -2.00 -0.60"]}, "Bader_charges_and_volumes_in_HSE06": "Si +2.09 e and 7.8 Å³; Si +0.99 e and 12.8 Å³; the perfect host's As -0.20 e and 18.5 Å³; the perfect host's B +0.20 e and 8.7 Å³", "elastic_dipole_eV": {"HSE06": [10.4, 10.4, 10.4, -0.4, 0.4, -0.4], "DD-r²SCAN": [10.5, 10.5, 10.5, -0.4, 0.4, -0.4], "r²SCAN": [10.2, 10.2, 10.2, -0.4, 0.4, -0.4]}, "relaxation_volume_Å3": {"HSE06": 11.5, "DD-r²SCAN": 11.6, "r²SCAN": 11.6}, "slopes_of_the_formation_energy": {"meV_per_%_of_biaxial_strain": {"(0 0 1), (0 1 0), (1 0 0)": {"HSE06": -159, "DD-r²SCAN": -161, "r²SCAN": -157}}, "meV_per_%_of_strain_under_uniaxial_stress": {"[1 1 0], [1 0 -1], [0 1 1]": {"HSE06": -74, "DD-r²SCAN": -75, "r²SCAN": -74}, "[1 -1 0], [0 1 -1], [1 0 1]": {"HSE06": -82, "DD-r²SCAN": -83, "r²SCAN": -81}}}}], "agreement_of_the_methods": "Each of the defect's volumes and slopes has 3 methods. Of the 4 that aren't close to zero, they agree on every sign, and their range is a median 2% of the largest size.", "series_in_HSE06": {"hydrostatic_pressure": {"volume_change_%": [-1.5, 0.0, 1.5], "pressure_GPa": [2.26, 0.0, -2.11], "band_gap_eV": [1.804, 1.819, 1.834], "charge_0": {"change_in_formation_energy_meV": [159, 0, -154], "mean_distance_from_Si_to_its_3_nearest_B_Å": [2.0, 2.009, 2.018], "mean_distance_from_Si_to_its_1_nearest_Si_Å": [2.231, 2.241, 2.251]}}, "biaxial_strain_on_(0 0 1)_unless_another_is_named": {"strain_%": [-2.0, -1.0, 0.0, 1.0, 2.0], "stress_GPa": [-7.17, -3.45, 0.0, 3.2, 6.18], "volume_change_per_unit_strain": 1.52, "band_gap_eV": [1.547, 1.685, 1.819, 1.603, 1.396], "charge_0": {"change_in_formation_energy_meV": [323, 160, 0, -158, -313], "mean_distance_from_Si_to_its_3_nearest_B_Å": [1.991, 2.0, 2.009, 2.019, 2.028], "mean_distance_from_Si_to_its_1_nearest_Si_Å": [2.222, 2.231, 2.241, 2.251, 2.261]}}, "uniaxial_stress_along_[1 1 0]_unless_another_is_named": {"strain_%": [-1.0, 0.0, 1.0], "stress_GPa": [-3.36, 0.0, 3.17], "volume_change_per_unit_strain": 0.75, "band_gap_eV": [1.709, 1.819, 1.705], "charge_0": {"direction": ["[1 1 0]", null, "[1 -1 0]"], "change_in_formation_energy_meV": [75, 0, -81], "mean_distance_from_Si_to_its_3_nearest_B_Å": [2.003, 2.009, 2.012], "mean_distance_from_Si_to_its_1_nearest_Si_Å": [2.24, 2.241, 2.25]}}}, "run_times": ["HSE06 relaxation and search for lower states of the perfect supercell, in the DFT code (256 atoms): 41 s on one H200.", "HSE06 relaxation and search for lower states, in the DFT code (256 atoms): 47 s on one H100.", "HSE06 relaxations and searches for lower states under strain of the perfect supercell, in the DFT code, 4 runs (256 atoms): 72 to 138 s each on one H200.", "HSE06 relaxations and searches for lower states under strain, in the DFT code (256 atoms): 318 s on one H100.", "DD-r²SCAN relaxation and search for lower states of the perfect supercell, in the DFT code (256 atoms): 54 s on one H200.", "DD-r²SCAN relaxation and search for lower states, in the DFT code (256 atoms): 61 s on one H100.", "r²SCAN relaxation and search for lower states of the perfect supercell, in the DFT code (256 atoms): 276 s on 16 vCPUs (AMD EPYC).", "r²SCAN relaxation and search for lower states, in the DFT code (256 atoms): 349 s on 16 vCPUs (Intel Xeon 6975P-C)."]}